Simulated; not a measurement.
{"formula": "Cs3Cm(PO4)2", "space_group": "P-3m1", "property": "magnetic ordering temperature, exchange couplings and magnons", "method": {"name": "r²SCAN fit to collinear orders' energies, with a classical Monte Carlo", "program": "The DFT code and UppASD 6.0.2", "known_error": "Our tests had too few crystals with such spins to give its error."}, "notes": ["These values belong to the calculated collinear order, which may well not be the real one, and another order would have others.", "The couplings are from the energies of collinear orders, with the relaxed crystal held. 6 runs were made, in cells of up to 28 atoms. The k-meshes have 18 to 36 points.", "The Curie–Weiss temperature is much rougher than an ordering temperature, and can have the wrong sign where couplings compete.", "With the same couplings, quantum spins S would have mean-field and Curie–Weiss temperatures (S + 1)/S times as large as these classical ones.", "The remaining notes are on the crystal's structure and ground state.", "Nearly all the compounds of Cm from which the hull is built are copies of like elements' compounds, so a missing competing phase is likelier than usual.", "The gap in r²SCAN is typically 20 to 30% too narrow, by our tests.", "With spin–orbit coupling a gap in r²SCAN is usually too narrow, so it needn't be nearer the real one than the gap without.", "r²SCAN can choose the wrong magnetic order, or give one to a crystal that really has none."], "caution": "Some of these results are doubtful; see the notes after them.", "structure": {"cell": {"a": 5.875, "c": 8.607}, "sites": [["Cs", "1a", 0, 0, 0], ["Cs", "2d", "1/3", "2/3", 0.2323], ["Cm", "1b", 0, 0, 0.5], ["P", "2d", "1/3", "2/3", 0.7159], ["O", "2d", "1/3", "2/3", 0.8929], ["O", "6i", 0.1896, 0.8104, 0.6546]], "relaxed_in": "r²SCAN", "starting_structure": "a guess, made by putting other elements into another crystal's structure, with its cell estimated from like compounds, by learned potentials and a fit to DFT's volumes"}, "values": {"neel_temperature_K": null}, "ground_state": {"method": "r²SCAN", "program": "dft", "energy_above_hull_meV_per_atom": 0, "magnetic_order": "antiferromagnetic", "kind_of_order_is_decided_in_this_method": false}, "notes_on_the_results": {"notes": ["Because of the f moments of Cm, none of the figures below is given as a value.", "They are fitted to E = −Σ J e·e over pairs of unit vectors, so a positive J favours parallel spins. There are 2 couplings, out to 8.6 Å, which take in those of longer bonds. Of the couplings, 1 is too small to tell from none, and taken as none. The fit misses the energies by 0.00 meV per spin, where those energies span 0.40 meV per spin. The spins are Cm 7.0 μB, by the orders' net moments. Spin–orbit coupling is left out, and the functional describes the f moments of Cm badly, so what follows may be far from the truth.", "The chief couplings in meV, each with the first atom's number of such neighbours and how their spins lie: Cm–Cm −0.10 (6 at 5.87 Å, 67% opposed).", "All of one atom's couplings add up to: Cm +0.20 meV. In such a sum each counts as positive where it favours this order. In the model, parallel spins lie 0.40 meV per spin above this order, with the structure held.", "Cooled in UppASD, the model ends in a spiral or canted state, 0.05 meV per spin below this order. That gain is 33.3% of the cooled state's energy. In that state the Cm–Cm pairs at 5.87 Å that are parallel in this order have a mean cosine of −0.50, and the Cm–Cm pairs at 5.87 Å that are opposed in this order have a mean cosine of −0.50.", "In a classical Monte Carlo (UppASD) the cooled state orders at 0.36 K, against 1.2 K in mean field. That state isn't the collinear order that was calculated. In one direction its order has next to no stiffness, since its layers or chains are hardly coupled or since couplings cancel, and a lone layer or chain of such spins never quite orders. So the Monte Carlo's figure is only an estimate: the temperature at which the order spreads across the finite sample that was simulated, or across one of its layers. Whether and where the real crystal orders would depend on its anisotropy and on quantum fluctuations, which are left out. The Curie–Weiss temperature is −2.3 K for these classical spins.", "The remaining notes are on the crystal's structure and ground state.", "The magnetic order is undecided, since the lowest states are too close to rank with confidence.", "The gap depends on the order: in r²SCAN and on the same k-points, another state, with a net moment of 7.0 μB per formula unit, has a gap that is 0.08 eV narrower."]}, "run_times": {"this_property": ["r²SCAN single point, 6 runs (28 atoms, spin-polarised): from 17 s (36 k-points) to 45 s (24 k-points) on 16 vCPUs (Intel Xeon), summing to 3.2 min.", "UppASD, classical Heisenberg Monte Carlo temperature scan with the model's ground state (2 spins and 6 couplings per cell, supercells of some thousands of spins): 66 s on 16 vCPUs (AMD EPYC).", "Together these used 70 vCPU-minutes."]}}